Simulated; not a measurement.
{"material": "I-4 ZnIn₂Se₄(100) on I4/mmm K₂MgH₄(001)", "family": "junctions of semiconductors and insulators", "design": {"substrate": "K2MgH4", "film": "ZnIn2Se4", "fit": 1}, "method": "One abrupt interface between two stoichiometric slabs in vacuum, at 0 K, with the film strained to the substrate. Indices are on the axes of each space group's standard setting. Each crystal was relaxed beforehand in r²SCAN+rVV10 in VASP. The learned potential PET-MAD ranked its faces and endings, and with D3 chose the arrangement, and but for magnetic metals and some other magnets set the film's thinning and inner displacements and each slab's far face, which DFT holds as they are. r²SCAN+rVV10 in our DFT code (PAW, 480 eV, dipole correction) relaxed up to 6 Å on each side of the interface, and the same atoms of each slab alone, for up to three pairs of endings. The values are those of the pair with the highest work of separation less the cost of its two cuts, which is the potential's less what the bare slabs gain in DFT. Band edges are those of the unstrained bulk crystals in HSE06, plus any spin–orbit shift from r²SCAN in VASP, lined up by the atoms' potentials in each slab's middle, and followed to the interface along any field there.", "check_against_measurements": {"summary": "The valence offsets were compared with published measurements on 103 pairs, whatever face was measured, and the conduction offsets on 40, many of them derived from measured gaps. They were 0.91 and 0.93 eV off (root mean square). Half of the valence offsets were within 0.38 eV, but 19 missed by over 1 eV, and the worst by 3.9 eV. Sorted afterwards, those with a face that is said to be made neutral by a partly filled plane, or with a warning of a field, did no better than predicting no change, and those with a gap of over 6 eV were about 1.2 eV off. The work and the dipole are unchecked. About a fifth of the library was added after this comparison: most of its magnets, ordered alloys and semimetals, every crystal of over 24 atoms, and those with Pr, Nd or a noble gas.", "properties": {"valence offset": {"bar": "missed, with a mean error in a change of 0.92 eV, against a bar of 0.35 and 1.76 for predicting no change", "least_change_taken_as_resolved": "0.95 eV"}, "conduction offset": {"bar": "missed, with a mean error in a change of 0.70 eV, against a bar of 0.35 and 1.42 for predicting no change", "least_change_taken_as_resolved": "0.95 eV"}}}, "known_limit": "Our DFT code often warns that a k-mesh, which is shifted off Γ, lacks the crystal's symmetry. For 107 bulk crystals with that warning, the HSE06 gaps were within 0.1 eV of VASP's. Its effect on the slabs is untested.", "warnings": ["Nothing tests how far the two crystals would react in time, or whether this interface could be grown. Other faces, endings or oxygen contents can give very different values."], "caution": "Some of these results are doubtful; see the notes after them.", "substrate": {"formula": "K2MgH4", "space_group": "I4/mmm", "lattice_lengths_A": [3.986, 3.986, 13.451], "face": "(001)", "cells_in_the_ending": 1, "outer_planes_before_relaxing": "KH, MgH₂ at 2.0 Å", "on_the_relaxed_bare_face": "each element's outermost atom lies at a depth of 0.0 Å for H, 0.0 Å for K and 2.0 Å for Mg", "hse06_gap_eV": 4.6, "r2scan_rvv10_gap_without_spin_orbit_coupling_eV": 4.06, "spin_orbit_coupling_included": false, "bare_ionisation_energy_eV": 4.19, "bare_electron_affinity_eV": -0.41}, "film": {"formula": "ZnIn2Se4", "space_group": "I-4", "lattice_lengths_A": [5.704, 5.704, 11.548], "face": "(100)", "cells_in_the_ending": 1, "outer_planes_before_relaxing": "Se₂, ZnIn₂ at 1.6 Å, Se₃ at 3.0 Å (the cut goes through a plane of Se₃, and leaves it partly filled, with Se₂)", "on_the_relaxed_bare_face": "each element's outermost atom lies at a depth of 0.0 Å for Se, 1.3 Å for In and 2.0 Å for Zn", "note": "The lattice lengths are the unstrained crystal's, and the bare levels the strained film's.", "hse06_gap_eV": 1.82, "r2scan_rvv10_gap_without_spin_orbit_coupling_eV": 1.47, "spin_orbit_coupling_included": true, "bare_ionisation_energy_eV": 6.76, "bare_electron_affinity_eV": 4.95}, "fit": "1 cell of ZnIn₂Se₄(100) on 4 of K₂MgH₄(001), with [010] along [1-10], in 63.6 Å² and 140 atoms; the film is strained by −1.2% and −2.4% in the plane and +2.1% along its normal", "values": {"valence_offset_eV": -1.68, "conduction_offset_eV": -4.47, "work_of_separation_J_per_m2": 0.2, "shortest_distance_across_A": 3.14, "interface_dipole_eV": 0.9, "alignment": "staggered (type II), with the lower conduction edge in ZnIn₂Se₄ and the higher valence edge in K₂MgH₄"}, "standard_errors": {"valence_offset_eV": 0.2, "conduction_offset_eV": 0.2, "interface_dipole_eV": 0.2}, "definitions": {"valence_offset_eV": "The film's valence edge less the substrate's.", "conduction_offset_eV": "The film's conduction edge less the substrate's.", "work_of_separation_J_per_m2": "The energy to part the interface into two relaxed slabs, with the film still strained.", "shortest_distance_across_A": "The shortest distance between an atom of the substrate and one of the film.", "interface_dipole_eV": "How far joining raises the film's levels against the substrate's, from where a common vacuum level puts them.", "standard_errors": "Rough allowances for tied endings, a field in a slab, charge in r²SCAN's bands or a semimetal's gap on the k-mesh. They aren't statistical, and leave out the method's own error."}, "search": ["the learned potential PET-MAD, with D3's dispersion, relaxed 32 placings, and has a work of separation of 0.39 J/m² for this one", "K₂MgH₄ ends, before relaxing and in one cell of its face, in KH, MgH₂ at 2.0 Å", "ZnIn₂Se₄ ends, before relaxing and in one cell of its face, in Se₂, ZnIn₂ at 1.6 Å, Se₃ at 3.0 Å (the cut goes through a plane of Se₃, and leaves it partly filled, with Se₂)"], "other_endings": [], "bonding": "shortest distance across 3.14 Å (Se–H, the film's atom first); contacts within 1.17 times their covalent radii and 0.7 Å of both atoms' shortest: Se–K 6.3 per nm² at 3.37–3.48 Å", "structure": {"cell_A": [[3.986, 3.986, 0.0], [-7.972, 7.972, 0.0], [0.0, 0.0, 57.6]], "symbols": "H K Mg H H K H H K Mg H H K H H K Mg H H K H H K Mg H H K H H K Mg H H K H H K Mg H H K H H K Mg H H K H H K Mg H H K H H K Mg H H K H H K Mg H H K H H K Mg H H K H H K Mg H H K H Se Se Zn In In Se Se Se Se Zn In In Se Se Se Se Zn In In Se Se Se Se Zn In In Se Se Se Se Zn In In Se Se Se Se Zn In In Se Se Se Se Zn In In Se Se Se Se Zn In In Se Se", "substrate_atoms": 84, "positions_from_the_learned_potential_A": [[-0.01, 7.97, 6.8], [-2.0, 5.97, 6.84], [-0.0, 7.97, 8.77], [-2.0, 3.99, 8.79], [-3.98, 5.98, 8.79], [-2.0, 5.98, 10.71], [-0.0, 7.97, 10.78], [-1.99, 5.98, 13.48], [-3.99, 3.99, 13.53], [-1.99, 5.98, 15.48], [-3.99, 5.98, 15.48], [-1.99, 3.99, 15.48], [-3.99, 3.99, 17.43], [-1.99, 5.98, 17.48], [-0.01, 7.97, 20.14], [-2.0, 5.98, 20.28], [-4.0, 4.0, 22.19], [-2.0, 3.99, 22.13], [-4.0, 5.99, 22.11], [-2.03, 6.02, 24.25], [-0.02, 7.99, 24.09], [-3.99, 7.97, 6.8], [-2.0, 9.96, 6.84], [-3.99, 7.97, 8.77], [-2.0, 7.98, 8.79], [-3.98, 9.97, 8.79], [-2.0, 9.96, 10.71], [-3.99, 7.97, 10.78], [-5.98, 5.98, 13.48], [-3.99, 7.97, 13.53], [-5.98, 5.98, 15.48], [-3.99, 9.97, 15.48], [-1.99, 7.97, 15.48], [-3.99, 7.97, 17.43], [-5.98, 5.98, 17.48], [-4.0, 7.98, 20.14], [-2.01, 9.98, 20.27], [-4.0, 7.98, 22.17], [-2.01, 7.99, 22.12], [-4.01, 9.98, 22.13], [-1.99, 9.95, 24.2], [-4.06, 7.99, 24.07], [3.98, 3.98, 6.8], [-5.98, 9.96, 6.84], [3.98, 3.99, 8.77], [-5.98, 7.98, 8.79], [0.0, 1.99, 8.79], [1.99, 1.99, 10.71], [3.98, 3.98, 10.78], [1.99, 1.99, 13.48], [0.0, 0.0, 13.53], [1.99, 1.99, 15.48], [0.0, 1.99, 15.48], [-5.98, 7.97, 15.48], [0.0, 0.0, 17.43], [1.99, 1.99, 17.48], [3.96, 4.0, 20.14], [1.97, 2.01, 20.28], [-0.01, 0.01, 22.19], [-6.0, 7.99, 22.11], [-0.01, 2.01, 22.14], [-5.97, 9.96, 24.18], [-0.01, 0.02, 24.13], [-0.01, 3.98, 6.8], [1.99, 5.97, 6.84], [-0.0, 3.99, 8.77], [1.99, 3.99, 8.79], [0.0, 5.98, 8.79], [1.99, 5.98, 10.71], [-0.0, 3.98, 10.78], [-1.99, 1.99, 13.48], [0.0, 3.99, 13.53], [-1.99, 1.99, 15.48], [0.0, 5.98, 15.48], [1.99, 3.99, 15.48], [0.0, 3.99, 17.43], [-1.99, 1.99, 17.48], [-0.01, 3.99, 20.15], [-2.0, 2.0, 20.28], [-0.01, 4.01, 22.2], [1.99, 4.0, 22.13], [-0.0, 5.99, 22.13], [-2.01, 2.02, 24.18], [0.03, 4.0, 24.12], [-6.13, 7.93, 50.8], [1.64, 4.25, 50.76], [1.72, 5.51, 48.82], [-6.35, 6.58, 48.73], [1.62, 2.13, 49.45], [-0.42, 6.0, 47.8], [-4.05, 6.08, 47.69], [-0.26, 1.83, 47.57], [-4.48, 10.06, 47.46], [-4.26, 8.01, 46.14], [-0.28, 3.98, 46.15], [-0.29, 7.99, 46.15], [-6.39, 7.99, 44.89], [1.92, 4.11, 44.76], [-2.37, 7.81, 44.63], [-2.27, 4.12, 44.5], [1.7, 6.01, 43.23], [-2.27, 9.99, 43.23], [1.71, 2.02, 43.24], [-0.41, 6.0, 41.97], [-4.06, 6.11, 41.85], [-0.38, 1.83, 41.71], [-4.27, 10.1, 41.59], [-4.28, 8.0, 40.32], [-0.27, 4.01, 40.32], [-0.28, 8.0, 40.33], [-6.39, 7.99, 39.06], [1.92, 4.11, 38.94], [-2.37, 7.81, 38.8], [-2.27, 4.12, 38.67], [1.7, 6.01, 37.4], [-2.27, 9.99, 37.4], [1.71, 2.02, 37.41], [-0.41, 6.0, 36.15], [-4.06, 6.11, 36.02], [-0.38, 1.83, 35.88], [-4.27, 10.1, 35.76], [-4.28, 8.0, 34.49], [-0.27, 4.01, 34.49], [-0.28, 8.0, 34.5], [-6.39, 7.99, 33.23], [1.92, 4.11, 33.11], [-2.37, 7.8, 32.95], [-2.26, 4.13, 32.83], [1.72, 6.0, 31.62], [-2.26, 9.99, 31.61], [1.73, 2.02, 31.61], [-0.33, 6.2, 30.26], [-4.1, 5.99, 30.15], [-0.34, 1.77, 30.03], [-4.27, 10.14, 29.92], [-3.84, 8.01, 28.92], [-0.83, 4.07, 29.05], [-0.42, 8.07, 28.34], [-2.54, 8.09, 26.99], [-2.22, 3.92, 26.98]], "relaxed_positions_A": [[-0.01, 7.97, 6.8], [-2.0, 5.97, 6.84], [-0.0, 7.97, 8.77], [-2.0, 3.99, 8.79], [-3.98, 5.98, 8.79], [-2.0, 5.98, 10.71], [-0.0, 7.97, 10.78], [-1.99, 5.98, 13.48], [-3.99, 3.99, 13.53], [-1.99, 5.98, 15.48], [-3.99, 5.98, 15.48], [-1.99, 3.99, 15.48], [-3.99, 3.99, 17.43], [-1.99, 5.98, 17.48], [-0.0, 7.98, 20.21], [-2.0, 5.99, 20.26], [-3.99, 4.0, 22.2], [-2.0, 4.0, 22.21], [-3.99, 5.99, 22.21], [-2.0, 6.02, 24.2], [0.02, 7.98, 24.22], [-3.99, 7.97, 6.8], [-2.0, 9.96, 6.84], [-3.99, 7.97, 8.77], [-2.0, 7.98, 8.79], [-3.98, 9.97, 8.79], [-2.0, 9.96, 10.71], [-3.99, 7.97, 10.78], [-5.98, 5.98, 13.48], [-3.99, 7.97, 13.53], [-5.98, 5.98, 15.48], [-3.99, 9.97, 15.48], [-1.99, 7.97, 15.48], [-3.99, 7.97, 17.43], [-5.98, 5.98, 17.48], [-3.98, 7.97, 20.2], [-2.0, 9.97, 20.25], [-4.0, 7.98, 22.19], [-1.99, 7.99, 22.21], [-3.99, 9.98, 22.18], [-2.01, 9.99, 24.18], [-4.04, 7.99, 24.16], [3.98, 3.98, 6.8], [-5.98, 9.96, 6.84], [3.98, 3.99, 8.77], [-5.98, 7.98, 8.79], [0.0, 1.99, 8.79], [1.99, 1.99, 10.71], [3.98, 3.98, 10.78], [1.99, 1.99, 13.48], [0.0, 0.0, 13.53], [1.99, 1.99, 15.48], [0.0, 1.99, 15.48], [-5.98, 7.97, 15.48], [0.0, 0.0, 17.43], [1.99, 1.99, 17.48], [3.97, 4.0, 20.19], [1.98, 2.01, 20.25], [-0.0, 0.01, 22.19], [-5.99, 7.98, 22.17], [-0.01, 2.0, 22.19], [-5.98, 9.97, 24.16], [-0.0, 0.01, 24.18], [-0.01, 3.98, 6.8], [1.99, 5.97, 6.84], [-0.0, 3.99, 8.77], [1.99, 3.99, 8.79], [0.0, 5.98, 8.79], [1.99, 5.98, 10.71], [-0.0, 3.98, 10.78], [-1.99, 1.99, 13.48], [0.0, 3.99, 13.53], [-1.99, 1.99, 15.48], [0.0, 5.98, 15.48], [1.99, 3.99, 15.48], [0.0, 3.99, 17.43], [-1.99, 1.99, 17.48], [-0.01, 4.0, 20.2], [-2.0, 2.0, 20.25], [-0.01, 3.99, 22.21], [1.99, 3.99, 22.19], [-0.0, 5.99, 22.21], [-1.98, 1.97, 24.15], [0.01, 3.98, 24.2], [-6.13, 7.93, 50.78], [1.64, 4.26, 50.74], [1.71, 5.52, 48.8], [-6.35, 6.59, 48.71], [1.61, 2.13, 49.43], [-0.43, 6.01, 47.79], [-4.06, 6.09, 47.67], [-0.26, 1.84, 47.55], [-4.49, 10.07, 47.45], [-4.27, 8.02, 46.12], [-0.29, 3.99, 46.13], [-0.29, 7.99, 46.13], [-6.39, 8.0, 44.87], [1.91, 4.12, 44.75], [-2.37, 7.81, 44.61], [-2.28, 4.13, 44.48], [1.69, 6.02, 43.21], [-2.27, 9.99, 43.21], [1.7, 2.03, 43.22], [-0.42, 6.0, 41.96], [-4.07, 6.11, 41.83], [-0.38, 1.83, 41.69], [-4.27, 10.11, 41.57], [-4.29, 8.01, 40.3], [-0.28, 4.01, 40.3], [-0.29, 8.01, 40.31], [-6.39, 8.0, 39.04], [1.91, 4.12, 38.92], [-2.37, 7.81, 38.78], [-2.28, 4.13, 38.66], [1.69, 6.02, 37.39], [-2.27, 9.99, 37.39], [1.7, 2.03, 37.4], [-0.42, 6.0, 36.13], [-4.07, 6.11, 36.0], [-0.38, 1.83, 35.87], [-4.27, 10.11, 35.74], [-4.29, 8.01, 34.47], [-0.28, 4.01, 34.47], [-0.29, 8.01, 34.48], [-6.39, 8.0, 33.21], [1.91, 4.12, 33.09], [-2.38, 7.8, 32.95], [-2.27, 4.14, 32.82], [1.7, 6.0, 31.57], [-2.25, 10.0, 31.56], [1.71, 2.03, 31.57], [-0.35, 6.21, 30.24], [-4.08, 5.96, 30.15], [-0.36, 1.8, 30.02], [-4.28, 10.13, 29.91], [-3.8, 7.97, 28.92], [-0.87, 4.1, 28.95], [-0.43, 8.08, 28.25], [-2.59, 8.08, 26.94], [-2.26, 3.93, 26.87]], "largest_force_eV_per_A": 0.057}, "notes_on_the_results": {"warnings": ["ZnIn₂Se₄'s bare levels, and so the dipole, are those of its partly filled plane, and may be far from a real surface's. So may the line-up, where the crystals hardly bond.", "In r²SCAN's narrower gaps the two crystals' bands overlap, so charge that passes between them may make the offsets too small."]}, "run_times": ["structure search with the learned potential PET-MAD and D3 (140 atoms): 278 s on 16 vCPUs (AMD EPYC).", "r²SCAN+rVV10 potentials and edges of a bulk crystal in our DFT code, 2 runs (7 atoms): 5 to 6 s each on 16 vCPUs (AMD EPYC).", "HSE06 band edges of a bulk crystal in our DFT code, 2 runs (7 atoms): 7 to 12 s each on 16 vCPUs (AMD EPYC).", "r²SCAN+rVV10 relaxation of a slab in our DFT code, 3 runs (56 to 140 atoms): 60 to 358 s each on 16 vCPUs (AMD EPYC).", "r²SCAN+rVV10 single point of a slab in our DFT code, 3 runs (56 to 140 atoms): 19 to 146 s each on 16 vCPUs (AMD EPYC, Intel Xeon)."]}